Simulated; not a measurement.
{"formula": "YSb3O9", "space_group": "Cmcm", "property": "band gap", "method": {"name": "HSE06, without phonons or spin–orbit coupling, but for the values that name the coupling", "program": "dft", "known_error": "In our tests on 31 oxides and halides of Zn, Cd, Ga, In, Ge, Sn or Sb, HSE06's gap was nearly always narrower than the measured one, by 0.55 eV on average."}, "notes": ["The change that spin–orbit coupling makes to the gap is from HSE06 made self-consistent with it."], "structure": {"cell": {"a": 6.545, "b": 8.787, "c": 11.465}, "sites": [["Y", "4c", 0, 0.253, 0.25], ["Sb", "4a", 0, 0, 0], ["Sb", "8f", 0, 0.3769, 0.593], ["O", "4c", 0, 0.5472, 0.25], ["O", "8f", 0, 0.1613, 0.6201], ["O", "8f", 0, 0.3932, 0.076], ["O", "16h", 0.194, 0.1161, 0.1031]], "relaxed_in": "r²SCAN", "starting_structure": "a guess, made by putting other elements into another crystal's structure, and relaxing or resizing it with learned potentials"}, "values": {"band_gap_eV": 3.54, "gap_type": "direct", "valence_top_at": "Γ", "conduction_bottom_at": "Γ", "least_direct_gap_eV": 3.54, "band_gap_with_spin_orbit_eV": 3.54, "least_direct_gap_with_spin_orbit_eV": 3.54}, "ground_state": {"method": "r²SCAN", "program": "dft", "energy_above_hull_meV_per_atom": 26, "band_gap_eV": 2.45, "band_gap_with_spin_orbit_eV": 2.46, "magnetic_order": "none"}, "notes_on_the_results": {"notes": ["The remaining notes are on the crystal's structure and ground state.", "The crystal lies 26 meV per atom above another structure of this formula, one built by analogy with a form of YTa₃O₉, in space group P2_1/m."]}, "run_times": {"this_property": ["HSE06 single point with band energies, 2 runs (26 atoms): 16 s (16 k-points, bands at 1 k-point) and 29 s (30 k-points, bands at 4 k-points) on 16 vCPUs (AMD EPYC).", "HSE06+SOC single point with band energies (26 atoms, 16 k-points, bands at 1 k-point): 70 s on 32 vCPUs (AMD EPYC).", "Together these used 49 vCPU-minutes."]}}